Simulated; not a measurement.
{"reaction": "IrF6 + (CH3)3CNH2 → Ir((CH3)3CNH)F5 + HF", "what": "Protolysis in the gas: the (CH3)3CNH of (CH3)3CNH2 takes the place of F on Ir, and that leaves with its H.", "about": "One reaction of two uncharged molecules in the gas. The first is a precursor for atomic layer or chemical vapour deposition, a fragment of one or the product of its earlier exchanges, and the other a co-reactant, etchant, by-product or radical that it may meet. Such reactions run where doses overlap, and are only analogues of those on a surface. The reaction was listed by rule, so the same pair may react faster in another way, and its molecules may never have been made. Each is taken as a monomer, though some, such as BH3 and many of Al's, dimerise. Formulas show which atoms are joined, and no multiple bonds.", "method": {"program": "PySCF 2.15.1, in Gaussian basis sets with density fitting. Elements beyond Kr have scalar-relativistic core potentials, and lighter ones no relativity.", "search": "The learned potential OrbMol-v2 searched each molecule's shapes, conformers and spins. It sought the path from random guesses with the bonds half made, and by drawing the free molecules together, and followed each saddle down on both sides. Isomers of one complex are taken to interconvert freely.", "structures": "The lowest few forms of each molecule and the lowest path's saddles were relaxed in ωB97X-D3(BJ), in def2-TZVP with def2-SVP on C and H. So were that path's intermediates, and the reactants' complex and the deepest one where the potential binds them by over 34 kJ/mol, in one whole spin. That functional also gave the harmonic vibrations (by finite differences), the dipoles, the Mayer bond orders and the Hirshfeld charges, whose free atoms are spherical, spin-restricted Hartree–Fock ones.", "energies": "Single points on those structures in def2-TZVPD, with no counterpoise correction. ωB97M-V is the main method, and each molecule has the spin that is lowest in it. Open shells are unrestricted, and so is a singlet saddle, pair's complex or molecule with a partly filled d shell, where ωB97X-D3(BJ) finds that lower. Those states were tested for stability only in that functional, from which the others start. The d⁰ molecules of Cr, Ru and Os were tested too, unless a doubt says otherwise, but are taken as open shells only where all four functionals prefer that by 8 kJ/mol or more, since exact exchange favours it. Other singlet molecules are restricted and untested. r²SCAN has no exact exchange, and usually puts barriers too low. Spin–orbit coupling is left out, but for the levels of free O, OH and halogen atoms, which are from separate first-order PBE0 runs in our DFT code.", "thermal_terms": "Ideal gases at 1 bar, of rigid rotors with unscaled harmonic vibrations, each in one conformer. The entropy of modes under about 100 cm⁻¹ is damped by Grimme's formula. All the methods share these terms.", "rates": "Transition-state theory from the free reactants over each saddle, with Eckart's tunnelling. That is in series with their meeting, as hard spheres 5 Å across, and with the products' parting, by detailed balance with such a meeting (or for a single product, with its falling apart at kT/h). They're forward rates, in the limit of high pressure, with any complex in a steady state. An error of 10 kJ/mol changes one eightfold at 300 °C. The shared entropies' error can be tenfold too, and isn't in the spread."}, "known_errors": ["Against measurements on small molecules, ωB97M-V missed three of our five marks. Its reaction enthalpies are off by 7 kJ/mol on average (8%) in 27 cases with no transition metal, which passed, and by 20 (24%) in 14 with one, which missed. Its 16 rates of abstraction are off threefold on average, which passed. Its 12 other rates are off twentyfold, and their changes between like cases by 106%, which missed. The worst are its only two of transition metals: Ti(NMe2)4 with NH3 is ten million times too slow, for no known reason, and Fe(CO)4 with H2, which changes spin, 20,000 times too fast. Its 20 activation energies are off by 7 kJ/mol (42%), which missed. In that order CCSD(T), which lacks that Ti case, is off by 6%, 16%, elevenfold, eightfold and 21%. Four more cases have no calculated rate. Nearly all the rates are of silanes and germanes, and none is of Mo, W, Ru, Rh or Ir, nor of an exchange between centres, a silylation, an addition to an oxo or a transfer of O.", "In 47 random cases with a rate, most of them small, a separate search from other random starts gave one over ten times higher in 1 (2%), by 300,000 times, and over ten times lower in 2.", "DFT refines only the potential's lowest saddle for a stage, unless that fails. "], "molecules": {"IrF6": {"spin": "quartet", "reacting_bonds": ["Ir–F 1.83 Å, order 0.96"], "charges_e": ["Ir +0.87"], "dipole_D": 0.0, "symmetry_number": 24}, "(CH3)3CNH2": {"spin": "singlet", "reacting_bonds": ["H–N 1.02 Å, order 0.99"], "dipole_D": 1.29, "symmetry_number": 1}, "Ir((CH3)3CNH)F5": {"spin": "doublet", "other_spins_over_it_kJ_mol": {"quartet": {"ωB97M-V": 15.2, "PW6B95-D3(BJ)": 12.6, "PBE0-D3(BJ)": 9.4, "r²SCAN-D4": 2.1}}, "reacting_bonds": ["Ir–N 1.94 Å, order 0.91"], "charges_e": ["Ir +0.68"], "dipole_D": 9.1, "symmetry_number": 1}, "HF": {"spin": "singlet", "reacting_bonds": ["H–F 0.93 Å, order 0.97"], "dipole_D": 1.9, "symmetry_number": 1}}, "reaction_enthalpy_at_298_K_kJ_mol": {"ωB97M-V": -139.6, "PW6B95-D3(BJ)": -133.8, "PBE0-D3(BJ)": -123.7, "r²SCAN-D4": -88.3, "range": "51.3 kJ/mol, 42% of their mean size", "signs": "agree"}, "of_which_zero_point_kJ_mol": -11.4, "reaction_entropy_at_298_K_J_mol_K": -8.9, "ωB97M-V_reaction_free_energy_at_1_bar_kJ_mol": {"100 °C": -135.7, "200 °C": -134.2, "300 °C": -132.8, "400 °C": -131.4}, "paths": [{"whole_spin": "doublet", "tries": 176, "path": "The lowest found. A lower one may exist.", "stages": [{"saddle_between": "the reactants' complex and the products' complex, by descents on the potential, whose saddle is like this one", "imaginary_mode_cm-1": "667i", "enthalpy_over_the_free_reactants_at_298_K_kJ_mol": {"ωB97M-V": 35.0, "PW6B95-D3(BJ)": 34.8, "PBE0-D3(BJ)": 45.6, "r²SCAN-D4": 49.0, "range": "14.2 kJ/mol, 35% of their mean size", "signs": "agree"}, "of_which_zero_point_kJ_mol": -4.9, "entropy_at_298_K_J_mol_K": -170.7, "parting": ["Ir–F 2.28 Å, order 0.34", "H–N 1.35 Å, order 0.35"], "forming": ["Ir–N 2.03 Å, order 0.92", "H–F 1.07 Å, order 0.61"], "charge_on_the_first_reactants_atoms_e": -0.35, "spin_on_them": 1.11, "structure_Å": "Ir 0.00 0.00 0.00; F -0.35 1.47 -1.16; F 0.93 1.18 1.07; F 0.51 -1.39 1.14; F -0.37 -1.33 -1.29; F 1.57 -0.13 -0.97; F -1.20 0.42 1.89; C -3.14 -1.51 -1.85; H -2.25 -1.97 -2.29; H -3.98 -2.21 -1.93; H -3.39 -0.61 -2.44; C -2.94 -1.15 -0.37; C -2.49 -2.34 0.48; H -1.57 -2.79 0.08; H -3.28 -3.10 0.46; H -2.31 -2.04 1.52; C -4.27 -0.59 0.19; H -4.59 0.32 -0.35; H -5.05 -1.35 0.07; H -4.18 -0.35 1.26; N -2.03 0.01 -0.18; H -1.92 0.37 1.11; H -2.18 0.74 -0.89"}]}, {"whole_spin": "quartet", "tries": 248, "path": "The lowest found. A lower one may exist.", "stages": [{"saddle_between": "the reactants' complex and the products' complex, by descents on the potential, whose saddle is like this one", "imaginary_mode_cm-1": "210i", "enthalpy_over_the_free_reactants_at_298_K_kJ_mol": {"ωB97M-V": 30.2, "PW6B95-D3(BJ)": 42.5, "PBE0-D3(BJ)": 54.9, "r²SCAN-D4": 81.8, "range": "51.6 kJ/mol, 99% of their mean size", "signs": "agree"}, "of_which_zero_point_kJ_mol": -9.4, "entropy_at_298_K_J_mol_K": -133.1, "parting": ["Ir–F 2.56 Å, order 0.19", "H–N 1.61 Å, order 0.11"], "forming": ["Ir–N 2.63 Å, order 0.19", "H–F 0.97 Å, order 0.85"], "charge_on_the_first_reactants_atoms_e": -0.4, "spin_on_them": 2.04, "structure_Å": "Ir 0.00 0.00 0.00; F 0.97 -0.85 1.31; F 1.47 -0.18 -1.15; F -0.62 -1.66 -0.65; F 0.64 1.65 0.59; F -1.42 0.11 1.17; F -1.74 1.68 -0.83; C 1.11 0.03 -4.32; H 0.63 -0.89 -4.70; H 1.90 -0.25 -3.60; H 1.56 0.55 -5.17; C 0.08 0.95 -3.64; C -1.06 1.29 -4.64; H -1.82 1.94 -4.18; H -0.62 1.83 -5.50; H -1.55 0.38 -5.01; C 0.72 2.23 -3.11; H -0.02 2.87 -2.60; H 1.15 2.80 -3.94; H 1.52 1.99 -2.39; N -0.58 0.25 -2.55; H -0.79 -0.73 -2.78; H -1.50 1.22 -1.65"}], "lowest_complexes_found": [{"what": "the products' complex", "enthalpy_over_the_free_reactants_at_298_K_kJ_mol": {"ωB97M-V": -164.5, "PW6B95-D3(BJ)": -155.7, "PBE0-D3(BJ)": -150.5, "r²SCAN-D4": -122.4, "range": "42.1 kJ/mol, 28% of their mean size", "signs": "agree"}, "entropy_at_298_K_J_mol_K": -132.0, "parting": ["Ir–F 3.57 Å, order 0.00", "H–N 2.74 Å, order 0.00"], "forming": ["Ir–N 2.00 Å, order 0.78", "H–F 0.95 Å, order 0.89"], "charge_on_the_first_reactants_atoms_e": -0.48, "spin_on_them": 2.11}, {"what": "the reactants' complex", "enthalpy_over_the_free_reactants_at_298_K_kJ_mol": {"ωB97M-V": -122.7, "PW6B95-D3(BJ)": -110.1, "PBE0-D3(BJ)": -98.3, "r²SCAN-D4": -74.7, "range": "48.0 kJ/mol, 47% of their mean size", "signs": "agree"}, "entropy_at_298_K_J_mol_K": -127.9, "parting": ["Ir–F 1.95 Å, order 0.61", "H–N 1.05 Å, order 0.87"], "forming": ["Ir–N 3.31 Å, order 0.02", "H–F 1.60 Å, order 0.13"], "charge_on_the_first_reactants_atoms_e": -0.65, "spin_on_them": 2.05}]}], "rates": {"whole_spin": "quartet", "°C": [100, 200, 300, 400], "log10_rate_constant_cm3_per_molecule_and_s": {"ωB97M-V": [-17.7, -16.7, -16.1, -15.6], "PW6B95-D3(BJ)": [-19.4, -18.1, -17.2, -16.5], "PBE0-D3(BJ)": [-21.2, -19.5, -18.3, -17.5], "r²SCAN-D4": [-24.9, -22.4, -20.8, -19.6], "range": [7.2, 5.7, 4.7, 4.0]}, "ωB97M-V_log10_chance_per_collision": [-8.2, -7.3, -6.6, -6.2], "ωB97M-V_limited_at_300_°C_by": "a saddle", "ωB97M-V_tunnelling_factor_at_the_highest_saddle": [1.0, 1.0, 1.0, 1.0]}, "doubts": ["An open 5d shell has strong spin–orbit coupling, which is left out, and can move these energies by tens of kJ/mol.", "Some of these results are doubtful; see the notes after them."], "notes_on_the_results": {"doubts": ["Ir((CH3)3CNH)F5 mixes spins (⟨S²⟩ is 1.47 in ωB97M-V, for 0.75), so one determinant describes it poorly, and nothing was projected out.", "The rate is the quartet path's, which the products in their lowest spins can reach only by a change of spin. That crossing wasn't calculated, and can make it far slower, unless they can first form in that spin at little cost."]}, "run_times": ["search over shapes, conformers and spins, with the learned potential OrbMol-v2, 4 runs (2 to 21 atoms): 12 to 125 s each on 4 vCPUs (AMD EPYC, Intel Xeon).", "ωB97X-D3(BJ) relaxations and vibrations, and single points in four functionals, in PySCF, 2 runs (7 to 21 atoms): 3,245 to 6,328 s each on 16 vCPUs (AMD EPYC).", "ωB97X-D3(BJ) relaxations and vibrations, and single points in four functionals, in PySCF, 2 runs (2 to 16 atoms): 10 to 340 s each on 4 vCPUs (AMD EPYC).", "search for a reaction's path, with the learned potential OrbMol-v2, 4 runs (23 atoms): 880 to 1,516 s each on 16 vCPUs (AMD EPYC).", "ωB97X-D3(BJ) saddle search and vibrations, and single points in four functionals, in PySCF, 2 runs (23 atoms): 4,922 to 7,464 s each on 16 vCPUs (AMD EPYC).", "ωB97X-D3(BJ) relaxation of a complex, its vibrations, and single points in four functionals, in PySCF, 2 runs (23 atoms): 7,098 to 7,936 s each on 16 vCPUs (AMD EPYC)."]}